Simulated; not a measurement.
{"property": "segregation of a dopant, solute or vacancy to a planar fault", "host": "Ta", "host_structure": "bcc", "fault": "coherent twin boundary on (1 1 2)", "guest": "Be on a site of Ta", "series": ["Guests on sites of Ta at the coherent twin boundary on (1 1 2) in bcc Ta"], "definition": "A segregation energy is that of the cell with the guest at a site, less that with it at the reference, 8.8 Å from the fault's middle. A negative one means that the fault binds the guest. The crystal is mirrored across the boundary. As the clean fault relaxed, its two sides moved 0.5 Å sideways from the ideal structure's.", "method": "r²SCAN, with plane waves and PAW, in a fixed periodic cell of 156 sites, in which the faults lie 18 Å apart and the guest 9.3 Å from its images. The learned potential PET-MAD, which knows no charge, relaxed 15 starts, with the guest or its neighbours pushed off each site. r²SCAN relaxed every atom, from each ideal site, keeping each start's symmetry, with each grain's centre held sideways. The plane waves faded out smoothly about a cutoff of 330 eV, with Gaussian smearing of 0.2 eV, and energies are taken to zero width. It was relaxed on 4×4×1 k-points, and its energy is on 7×6×2 (generalised). The DFT code's search for lower electronic states ran on each final structure, on the coarser mesh, and included magnetic ones. PBEsol and RPBE repeated the main sites as single points on r²SCAN's structures, at 300 and 300 eV. The structures were scaled by 0.993 for PBEsol and 1.010 for RPBE, which brings the pure host to that functional's own volume. There is no spin–orbit coupling, and no vibration or temperature. Neighbours are listed out to 3.49 Å, or to 1.22 times the nearest one's distance if that is more.", "known_errors": "These segregation energies haven't been checked against measurements. Wider or longer cells, or denser k-meshes, moved the energies of ten substitutional solutes in nonmagnetic elemental metals by 0.005 eV (5%) on average, and at most by 0.02. Larger cells weren't tried in compounds. A search with three times the starts and no symmetry changed one of 13 cases drawn at random, none of them an interstitial, by over 0.01 eV. That was Ni in TiN, by 0.06, which can leave its site in several directions. A metal's expansion is an estimate, corrected by the finer mesh's stress and a guessed stiffness, and can differ by 0.05 Å from its relaxed structure's.", "doubts": ["Some of these results are doubtful; see the notes after them."], "segregation_energy_on_the_site_nearest_the_fault's_middle_eV": {"r2SCAN": -0.071, "PBEsol": -0.108, "RPBE": -0.066}, "agreement": "The methods agree on the sign. They span 0.042, or 51% of their mean size.", "lowest_site_near_the_fault": {"height_ang": -2.08, "segregation_energy_eV": {"r2SCAN": -0.185, "PBEsol": -0.185, "RPBE": -0.18}}, "sites": [{"height_ang": -0.67, "segregation_energy_eV": {"r2SCAN": -0.071, "PBEsol": -0.108, "RPBE": -0.066}, "r2SCAN": {"without_the_guest": {"neighbours_ang": "1 Ta at 2.810, 2 Ta at 2.856, 2 Ta at 2.862, 1 Ta at 2.909, 4 Ta at 3.054, 1 Ta at 3.258, 2 Ta at 3.385", "bader_charge_e": 0.02}, "neighbours_ang": "1 Ta at 2.749, 1 Ta at 2.761, 2 Ta at 2.783, 2 Ta at 2.793, 2 Ta at 3.011, 2 Ta at 3.096, 1 Ta at 3.171, 2 Ta at 3.360", "move_off_the_site_ang": 0.11, "bader_charge_e": 0.13, "segregation_on_the_coarser_mesh_eV": -0.053}}, {"height_ang": -2.08, "segregation_energy_eV": {"r2SCAN": -0.185, "PBEsol": -0.185, "RPBE": -0.18}, "r2SCAN": {"without_the_guest": {"neighbours_ang": "1 Ta at 2.810, 1 Ta at 2.824, 2 Ta at 2.843, 2 Ta at 2.856, 2 Ta at 2.862, 1 Ta at 3.281, 2 Ta at 3.289, 2 Ta at 3.385", "bader_charge_e": -0.04}, "neighbours_ang": "1 Ta at 2.713, 2 Ta at 2.733, 2 Ta at 2.759, 1 Ta at 2.804, 2 Ta at 2.880, 1 Ta at 3.080, 2 Ta at 3.283, 2 Ta at 3.420", "move_off_the_site_ang": 0.18, "bader_charge_e": 0.03, "segregation_on_the_coarser_mesh_eV": -0.157}}, {"height_ang": -3.38, "segregation_energy_eV": {"r2SCAN": 0.062}, "r2SCAN": {"without_the_guest": {"neighbours_ang": "2 Ta at 2.843, 3 Ta at 2.862, 2 Ta at 2.868, 1 Ta at 2.909, 1 Ta at 3.258, 2 Ta at 3.289, 2 Ta at 3.301, 1 Ta at 3.318", "bader_charge_e": 0.02}, "neighbours_ang": "1 Ta at 2.771, 2 Ta at 2.783, 1 Ta at 2.807, 2 Ta at 2.825, 1 Ta at 2.845, 1 Ta at 2.856, 3 Ta at 3.226, 1 Ta at 3.329, 2 Ta at 3.391", "move_off_the_site_ang": 0.08, "bader_charge_e": 0.11, "segregation_on_the_coarser_mesh_eV": 0.072}}, {"height_ang": -7.44, "segregation_energy_eV": {"r2SCAN": -0.033}, "r2SCAN": {"without_the_guest": {"neighbours_ang": "7 Ta at 2.862, 1 Ta at 2.866, 3 Ta at 3.302, 3 Ta at 3.309", "bader_charge_e": 0.0}, "neighbours_ang": "2 Ta at 2.801, 3 Ta at 2.808, 3 Ta at 2.813, 1 Ta at 3.289, 1 Ta at 3.306, 2 Ta at 3.321, 2 Ta at 3.332", "move_off_the_site_ang": 0.01, "bader_charge_e": 0.06, "segregation_on_the_coarser_mesh_eV": -0.026}}, {"height_ang": -8.79, "role": "the reference", "stands_at_eV": 0.0, "r2SCAN": {"without_the_guest": {"neighbours_ang": "8 Ta at 2.862, 6 Ta at 3.307", "bader_charge_e": 0.0}, "neighbours_ang": "2 Ta at 2.797, 6 Ta at 2.811, 2 Ta at 3.292, 4 Ta at 3.330", "move_off_the_site_ang": 0.0, "bader_charge_e": 0.06}}], "relaxation_volume_at_the_reference_from_the_cell's_pressure_r2SCAN_ang3": -6.6, "clean_fault_r2SCAN": {"energy_mJ_per_m2": 255, "expansion_along_the_normal_ang": 0.04, "volume_for_each_site_ang3": 18.09}, "perfect_crystal_r2SCAN": {"space_group": "Im-3m (229)", "unstrained_cell_to_which_the_indices_refer": {"a_ang": 3.305, "b_ang": 3.305, "c_ang": 3.305, "alpha": 90.0, "beta": 90.0, "gamma": 90.0}, "bulk_modulus_at_fixed_shape_and_sites_GPa": 200}, "structures_r2SCAN": {"about": "The atoms are those nearest the guest, in Å from it, with z along the fault's normal.", "cell_ang": [[0.0, -9.348, 0.0], [8.587, 4.674, 0.0], [0.0, 0.0, 35.15]], "at_a_height_of_-0.67_ang": ["Be 0.000 0.000 0.000", "Ta -0.407 0.000 2.718", "Ta -2.760 0.000 0.077", "Ta 0.860 -2.311 -1.291", "Ta 0.860 2.311 -1.291", "Ta 2.789 0.000 0.134", "Ta -1.021 0.000 -2.602", "Ta -1.362 2.296 1.392", "Ta -1.362 -2.296 1.392", "Ta 1.495 -2.301 1.434", "Ta 1.495 2.301 1.434", "Ta 1.837 0.000 -2.584", "Ta -1.994 2.366 -1.311", "Ta -1.994 -2.366 -1.311", "Ta 2.438 0.000 2.902", "Ta -3.337 0.000 2.809", "Ta 3.727 -2.324 -1.272", "Ta 3.727 2.324 -1.272", "Ta -0.047 -2.340 -3.951", "Ta -0.047 2.340 -3.951", "Ta -3.875 0.000 -2.598", "Ta 0.018 4.674 0.094", "Ta 0.453 -2.314 4.119", "Ta 0.453 2.314 4.119", "Ta -4.226 2.334 1.445", "Ta -4.226 -2.334 1.445"], "at_the_reference": ["Be 0.000 0.000 0.000", "Ta 0.947 0.000 2.632", "Ta -0.947 0.000 -2.632", "Ta 0.930 -2.301 -1.317", "Ta -0.930 2.301 1.317", "Ta 0.930 2.301 -1.317", "Ta -0.930 -2.301 1.317", "Ta 2.814 0.000 0.000", "Ta -2.814 0.000 0.000", "Ta 1.894 0.000 -2.693", "Ta -1.894 0.000 2.693", "Ta 1.932 -2.354 1.348", "Ta -1.932 2.354 -1.348", "Ta 1.932 2.354 1.348", "Ta -1.932 -2.354 -1.348", "Ta 0.012 -2.337 4.018", "Ta -0.012 -2.337 -4.018", "Ta 0.012 2.337 4.018", "Ta -0.012 2.337 -4.018", "Ta -3.800 2.344 1.333", "Ta 3.800 -2.344 -1.333", "Ta -3.800 -2.344 1.333", "Ta 3.800 2.344 -1.333", "Ta 3.819 0.000 2.679", "Ta -3.819 0.000 -2.679", "Ta 0.000 -4.674 0.000"]}, "notes_on_the_results": {"doubts": ["The two farthest sites differ by 0.033 eV, or 18% of the largest energy near the fault, so the reference is that uncertain."]}, "run_times": ["r²SCAN relaxation of the perfect crystal, in the DFT code (1 atoms): 18 s on 8 vCPUs (AMD EPYC).", "a search of a boundary's structures on the learned potential PET-MAD (26 atoms): 58 s on 16 vCPUs (AMD EPYC).", "r²SCAN relaxation of a fault, with single points of it and of the perfect crystal, in the DFT code, in which at least one calculation stopped for want of memory (26 atoms): 2,275 s on 16 vCPUs (AMD EPYC).", "a search of a guest's sites and forms on the learned potential PET-MAD (156 atoms): 73 s on 16 vCPUs (AMD EPYC).", "r²SCAN runs of the wide cell without a guest, in the DFT code, 2 runs (156 atoms): 663 to 1,662 s each on 16 vCPUs (AMD EPYC, Intel Xeon).", "r²SCAN relaxation and single point of a guest at one site, in the DFT code, 5 runs (156 atoms): 2,198 to 4,631 s each on 32 vCPUs (AMD EPYC 9755, Intel Xeon).", "PBEsol search for the perfect crystal's volume, in the DFT code (1 atoms): 7 s on 8 vCPUs (AMD EPYC).", "PBEsol single points on r²SCAN's structures, in the DFT code, 3 runs (156 atoms): 1,144 to 2,191 s each on 16 vCPUs (AMD EPYC).", "RPBE search for the perfect crystal's volume, in the DFT code (1 atoms): 6 s on 8 vCPUs (AMD EPYC).", "RPBE single points on r²SCAN's structures, in the DFT code, 3 runs (156 atoms): 1,896 to 2,641 s each on 16 vCPUs (Intel Xeon, Intel Xeon 6975P-C)."]}